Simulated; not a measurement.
{"material": "Fm-3m NaF(100) on Fm-3m ZrO₂(111)", "family": "junctions of semiconductors and insulators", "design": {"substrate": "ZrO2 Fm-3m", "film": "NaF", "fit": 1}, "method": "One abrupt interface between two stoichiometric slabs in vacuum, at 0 K, with the film strained to the substrate. Indices are on the axes of each space group's standard setting. Each crystal was relaxed beforehand in r²SCAN+rVV10 in VASP. The learned potential PET-MAD ranked its faces and endings, and with D3 chose the arrangement, and but for magnetic metals and some other magnets set the film's thinning and inner displacements and each slab's far face, which DFT holds as they are. r²SCAN+rVV10 in our DFT code (PAW, 480 eV, dipole correction) relaxed up to 6 Å on each side of the interface, and the same atoms of each slab alone, for up to three pairs of endings. The values are those of the pair with the highest work of separation less the cost of its two cuts, which is the potential's less what the bare slabs gain in DFT. Band edges are those of the unstrained bulk crystals in HSE06, plus any spin–orbit shift from r²SCAN in VASP, lined up by the atoms' potentials in each slab's middle, and followed to the interface along any field there.", "check_against_measurements": {"summary": "The valence offsets were compared with published measurements on 103 pairs, whatever face was measured, and the conduction offsets on 40, many of them derived from measured gaps. They were 0.91 and 0.93 eV off (root mean square). Half of the valence offsets were within 0.38 eV, but 19 missed by over 1 eV, and the worst by 3.9 eV. Sorted afterwards, those with a face that is said to be made neutral by a partly filled plane, or with a warning of a field, did no better than predicting no change, and those with a gap of over 6 eV were about 1.2 eV off. The work and the dipole are unchecked. About a fifth of the library was added after this comparison: most of its magnets, ordered alloys and semimetals, every crystal of over 24 atoms, and those with Pr, Nd or a noble gas.", "properties": {"valence offset": {"bar": "missed, with a mean error in a change of 0.92 eV, against a bar of 0.35 and 1.76 for predicting no change", "least_change_taken_as_resolved": "0.95 eV"}, "conduction offset": {"bar": "missed, with a mean error in a change of 0.70 eV, against a bar of 0.35 and 1.42 for predicting no change", "least_change_taken_as_resolved": "0.95 eV"}}}, "known_limit": "Our DFT code often warns that a k-mesh, which is shifted off Γ, lacks the crystal's symmetry. For 107 bulk crystals with that warning, the HSE06 gaps were within 0.1 eV of VASP's. Its effect on the slabs is untested.", "warnings": ["Nothing tests how far the two crystals would react in time, or whether this interface could be grown. Other faces, endings or oxygen contents can give very different values."], "substrate": {"formula": "ZrO2", "space_group": "Fm-3m", "lattice_lengths_A": [5.081, 5.081, 5.081], "face": "(111)", "cells_in_the_ending": 1, "outer_planes_before_relaxing": "O, Zr at 0.7 Å, O at 1.5 Å, O at 2.9 Å", "on_the_relaxed_bare_face": "each element's outermost atom lies at a depth of 0.0 Å for O and 0.8 Å for Zr", "hse06_gap_eV": 5.0, "r2scan_rvv10_gap_without_spin_orbit_coupling_eV": 3.89, "spin_orbit_coupling_included": true, "bare_ionisation_energy_eV": 7.88, "bare_electron_affinity_eV": 2.89}, "film": {"formula": "NaF", "space_group": "Fm-3m", "lattice_lengths_A": [4.546, 4.546, 4.546], "face": "(100)", "cells_in_the_ending": 1, "outer_planes_before_relaxing": "NaF, NaF at 2.3 Å", "on_the_relaxed_bare_face": "each element's outermost atom lies at a depth of 0.0 Å for F and 0.0 Å for Na", "note": "The lattice lengths are the unstrained crystal's, and the bare levels the strained film's.", "hse06_gap_eV": 8.84, "r2scan_rvv10_gap_without_spin_orbit_coupling_eV": 7.39, "spin_orbit_coupling_included": false, "bare_ionisation_energy_eV": 8.28, "bare_electron_affinity_eV": -0.55}, "fit": "8 cells of NaF(100) on 7 of ZrO₂(111), with [01-1] along [1-21], in 78.2 Å² and 275 atoms; the film is strained by −2.2% and −3.2% in the plane and +1.1% along its normal", "values": {"valence_offset_eV": -2.32, "conduction_offset_eV": 1.52, "work_of_separation_J_per_m2": 0.6, "shortest_distance_across_A": 2.17, "interface_dipole_eV": -1.92, "alignment": "straddling (type I), with the lower conduction edge in ZrO₂ and the higher valence edge in ZrO₂"}, "standard_errors": {}, "definitions": {"valence_offset_eV": "The film's valence edge less the substrate's.", "conduction_offset_eV": "The film's conduction edge less the substrate's.", "work_of_separation_J_per_m2": "The energy to part the interface into two relaxed slabs, with the film still strained.", "shortest_distance_across_A": "The shortest distance between an atom of the substrate and one of the film.", "interface_dipole_eV": "How far joining raises the film's levels against the substrate's, from where a common vacuum level puts them."}, "search": ["the learned potential PET-MAD, with D3's dispersion, relaxed 32 placings, and has a work of separation of 0.77 J/m² for this one", "ZrO₂ ends, before relaxing and in one cell of its face, in O, Zr at 0.7 Å, O at 1.5 Å, O at 2.9 Å", "NaF ends, before relaxing and in one cell of its face, in NaF, NaF at 2.3 Å"], "other_endings": [], "bonding": "shortest distance across 2.17 Å (F–Zr, the film's atom first); contacts within 1.17 times their covalent radii and 0.7 Å of both atoms' shortest: F–Zr 2.6 per nm² at 2.17–2.18 Å, Na–O 7.7 per nm² at 2.28–2.61 Å, Na–Zr 2.6 per nm² at 3.39 Å", "structure": {"cell_A": [[0.0, 6.223, 0.0], [-12.574, -3.111, 0.0], [0.0, 0.0, 51.2]], "symbols": "O Zr O O Zr O O Zr O O Zr O O Zr O O Zr O O Zr O O Zr O O Zr O O Zr O O Zr O O Zr O O Zr O O Zr O O Zr O O Zr O O Zr O O Zr O O Zr O O Zr O O Zr O O Zr O O Zr O O Zr O O Zr O O Zr O O Zr O O Zr O O Zr O O Zr O O Zr O O Zr O O Zr O O Zr O O Zr O O Zr O O Zr O O Zr O O Zr O O Zr O O Zr O O Zr O O Zr O O Zr O O Zr O O Zr O O Zr O O Zr O O Zr O Na F Na F Na F Na F Na F Na F Na F Na F Na F Na F Na F Na F Na F Na F Na F Na F Na F Na F Na F Na F Na F Na F Na F Na F Na F Na F Na F Na F Na F Na F Na F Na F Na F Na F Na F Na F Na F Na F Na F Na F Na F Na F Na F Na F Na F Na F Na F Na F Na F Na F Na F Na F Na F Na F Na F Na F Na F Na F Na F Na F Na F Na F Na F Na F", "substrate_atoms": 147, "positions_from_the_learned_potential_A": [[-10.77, 2.07, 6.76], [-10.78, -0.01, 7.55], [-8.98, 1.04, 8.29], [-10.78, -0.0, 9.7], [-8.99, 1.03, 10.45], [-10.78, 2.07, 11.18], [-8.98, 1.04, 12.64], [-10.78, 2.07, 13.38], [-10.78, -0.0, 14.11], [-10.78, 2.07, 15.58], [-10.78, -0.0, 16.31], [-8.98, 1.04, 17.05], [-10.78, -0.0, 18.51], [-8.98, 1.04, 19.24], [-10.78, 2.07, 19.98], [-9.02, 1.1, 21.47], [-10.78, 2.1, 22.14], [-10.78, -0.12, 22.94], [-10.77, 2.02, 24.21], [-10.78, 0.08, 25.21], [-9.08, 1.24, 25.91], [-7.18, 2.07, 6.76], [-7.19, -0.01, 7.55], [-5.39, 1.04, 8.29], [-7.18, -0.0, 9.7], [-5.39, 1.03, 10.45], [-7.18, 2.07, 11.18], [-5.39, 1.04, 12.64], [-7.19, 2.07, 13.38], [-7.19, -0.0, 14.11], [-7.19, 2.07, 15.58], [-7.19, -0.0, 16.31], [-5.39, 1.04, 17.05], [-7.19, -0.0, 18.51], [-5.39, 1.04, 19.24], [-7.19, 2.07, 19.98], [-5.37, 1.05, 21.46], [-7.16, 2.05, 22.17], [-7.22, -0.03, 22.8], [-7.18, 1.95, 24.32], [-7.19, -0.0, 25.24], [-5.3, 1.14, 25.89], [-8.98, -1.04, 6.76], [-8.98, 3.1, 7.55], [-7.18, 4.15, 8.29], [-8.98, 3.11, 9.7], [-7.19, 4.15, 10.45], [-8.98, -1.04, 11.18], [-7.19, 4.15, 12.64], [-8.98, -1.04, 13.38], [-8.98, 3.11, 14.11], [-8.98, -1.04, 15.58], [-8.98, 3.11, 16.31], [-7.19, 4.15, 17.05], [-8.98, 3.11, 18.51], [-7.19, 4.15, 19.24], [-8.98, -1.04, 19.98], [-7.15, 4.11, 21.42], [-8.99, -1.0, 22.2], [-8.93, 3.21, 22.95], [-8.93, -0.9, 24.48], [-8.98, 3.11, 25.01], [-7.15, 4.01, 25.84], [-3.59, 2.07, 6.76], [-3.59, -0.01, 7.55], [-1.79, 1.04, 8.29], [-3.59, -0.0, 9.7], [-1.8, 1.03, 10.45], [-3.59, 2.07, 11.18], [-1.8, 1.04, 12.64], [-3.59, 2.07, 13.38], [-3.59, 0.0, 14.11], [-3.59, 2.07, 15.58], [-3.59, -0.0, 16.31], [-1.8, 1.04, 17.05], [-3.59, -0.0, 18.51], [-1.8, 1.04, 19.24], [-3.59, 2.07, 19.98], [-1.83, 0.99, 21.41], [-3.53, 2.09, 22.18], [-3.59, 0.02, 22.97], [-3.5, 2.18, 24.37], [-3.61, -0.01, 25.05], [-1.84, 0.89, 25.84], [-5.39, -1.04, 6.76], [-5.39, 3.1, 7.55], [-3.59, 4.15, 8.29], [-5.39, 3.11, 9.7], [-3.6, 4.15, 10.45], [-5.39, -1.04, 11.18], [-3.59, 4.15, 12.64], [-5.39, -1.04, 13.38], [-5.39, 3.11, 14.11], [-5.39, -1.04, 15.58], [-5.39, 3.11, 16.31], [-3.59, 4.15, 17.05], [-5.39, 3.11, 18.51], [-3.59, 4.15, 19.24], [-5.39, -1.04, 19.98], [-3.61, 4.17, 21.46], [-5.45, -1.02, 22.18], [-5.39, 3.12, 22.95], [-5.49, -0.95, 24.36], [-5.39, 3.11, 25.04], [-3.68, 4.26, 25.91], [-12.57, -1.04, 6.76], [-0.0, 6.21, 7.55], [-10.78, -2.08, 8.29], [-12.57, 3.11, 9.7], [-10.78, -2.08, 10.45], [-12.57, -1.04, 11.18], [-10.78, -2.07, 12.64], [0.0, 2.07, 13.38], [-0.0, 0.0, 14.11], [0.0, 2.07, 15.58], [-0.0, 0.0, 16.31], [-10.78, -2.07, 17.05], [-0.0, 0.0, 18.51], [-10.78, -2.07, 19.24], [0.0, 2.07, 19.98], [-10.78, -2.13, 21.42], [-12.57, -1.0, 22.2], [-0.05, 0.1, 22.95], [-0.06, 2.22, 24.49], [-0.0, 6.22, 25.01], [-10.78, -2.14, 25.78], [-1.79, 5.19, 6.76], [-1.8, 3.1, 7.55], [-12.57, 1.04, 8.29], [-1.8, 3.11, 9.7], [-0.0, 4.15, 10.45], [-1.8, 5.18, 11.18], [-0.0, 4.15, 12.64], [-1.8, 5.19, 13.38], [-1.8, 3.11, 14.11], [-1.8, 5.19, 15.58], [-1.8, 3.11, 16.31], [-0.0, 4.15, 17.05], [-1.8, 3.11, 18.51], [0.0, 4.15, 19.24], [-1.8, 5.19, 19.98], [-12.54, 1.1, 21.47], [-1.83, 5.16, 22.17], [-1.76, 3.07, 22.79], [-1.8, 5.04, 24.32], [-1.8, 3.11, 25.23], [-12.45, 1.25, 25.92], [-10.74, 2.93, 44.4], [-9.16, 1.38, 44.44], [-12.3, -1.73, 42.11], [-10.73, 2.94, 42.1], [-10.74, 2.93, 39.79], [-9.17, -1.73, 39.79], [-9.17, 1.38, 37.49], [-10.74, 2.93, 37.49], [-10.74, 2.93, 35.19], [-12.31, 1.38, 35.19], [-9.17, 1.38, 32.89], [-10.74, 2.94, 32.84], [-10.74, 2.93, 30.55], [-9.17, 1.32, 30.51], [-9.15, 1.38, 28.16], [-10.73, 2.89, 28.38], [-10.74, -0.18, 44.4], [-9.16, -1.74, 44.44], [-12.3, 1.38, 42.11], [-10.73, -0.17, 42.1], [-10.74, -0.18, 39.79], [-9.17, 1.38, 39.79], [-9.17, -1.73, 37.49], [-10.74, -0.18, 37.49], [-10.74, -0.18, 35.19], [-12.31, -1.73, 35.19], [-9.17, -1.73, 32.89], [-10.74, -0.18, 32.87], [-10.74, -0.18, 30.62], [-9.16, -1.67, 30.45], [-9.18, -1.8, 28.07], [-10.75, -0.18, 27.61], [-1.31, -0.18, 44.4], [-12.31, 1.38, 44.44], [-2.87, 1.38, 42.11], [-1.3, -0.17, 42.1], [-1.31, -0.18, 39.79], [-12.31, -1.73, 39.79], [-12.31, 1.38, 37.49], [-1.31, -0.18, 37.49], [-1.31, -0.18, 35.19], [-2.88, 4.49, 35.19], [-12.31, 1.38, 32.89], [-1.29, -0.18, 32.87], [-1.3, -0.18, 30.58], [-12.31, 1.32, 30.51], [-12.33, 1.39, 28.16], [-1.3, -0.2, 28.4], [-1.31, 2.93, 44.4], [-12.31, -1.74, 44.44], [-2.87, 4.49, 42.11], [-1.3, 2.94, 42.1], [-1.31, 2.93, 39.79], [-12.31, 1.38, 39.79], [-12.31, -1.73, 37.49], [-1.31, 2.93, 37.49], [-1.31, 2.93, 35.19], [-2.88, 1.38, 35.19], [-12.31, -1.74, 32.89], [-1.3, 2.93, 32.91], [-1.33, 2.93, 30.68], [-12.32, -1.67, 30.45], [-12.29, -1.81, 28.07], [-1.52, 2.99, 27.41], [-4.45, -0.18, 44.4], [-2.88, 4.49, 44.44], [-6.02, 1.38, 42.11], [-4.44, -0.17, 42.1], [-4.45, -0.18, 39.79], [-2.88, 1.38, 39.79], [-2.88, 4.49, 37.49], [-4.45, -0.18, 37.49], [-4.45, -0.18, 35.19], [-6.02, 4.49, 35.19], [-2.88, 4.49, 32.89], [-4.45, -0.18, 32.88], [-4.43, -0.18, 30.58], [-2.86, 4.46, 30.58], [-2.96, 4.52, 28.19], [-4.48, -0.19, 28.36], [-4.45, 2.93, 44.4], [-2.88, 1.38, 44.44], [-6.02, 4.49, 42.11], [-4.44, 2.94, 42.1], [-4.45, 2.93, 39.79], [-2.88, 4.49, 39.79], [-2.88, 1.38, 37.49], [-4.45, 2.93, 37.49], [-4.45, 2.93, 35.19], [-6.02, 1.38, 35.19], [-2.89, 1.37, 32.89], [-4.45, 2.93, 32.88], [-4.48, 2.93, 30.58], [-2.85, 1.4, 30.57], [-2.89, 1.33, 28.16], [-4.44, 2.91, 28.37], [-7.59, -0.18, 44.4], [-6.02, 4.49, 44.44], [-9.16, 1.38, 42.11], [-7.59, -0.17, 42.1], [-7.59, -0.18, 39.79], [-6.02, 1.38, 39.79], [-6.02, 4.49, 37.49], [-7.59, -0.18, 37.49], [-7.59, -0.18, 35.19], [-9.17, -1.73, 35.19], [-6.02, 4.49, 32.89], [-7.6, -0.18, 32.91], [-7.57, -0.18, 30.68], [-6.05, 4.51, 30.57], [-6.02, 4.44, 28.16], [-7.43, -0.13, 27.43], [-7.59, 2.93, 44.4], [-6.02, 1.38, 44.44], [-9.16, -1.73, 42.11], [-7.59, 2.94, 42.1], [-7.59, 2.93, 39.79], [-6.02, 4.49, 39.79], [-6.02, 1.38, 37.49], [-7.59, 2.93, 37.49], [-7.59, 2.93, 35.19], [-9.17, 1.38, 35.19], [-6.02, 1.38, 32.9], [-7.61, 2.94, 32.87], [-7.61, 2.93, 30.58], [-6.05, 1.35, 30.58], [-5.96, 1.4, 28.19], [-7.6, 2.9, 28.4]], "relaxed_positions_A": [[-10.77, 2.07, 6.76], [-10.78, -0.01, 7.55], [-8.98, 1.04, 8.29], [-10.78, -0.0, 9.7], [-8.99, 1.03, 10.45], [-10.78, 2.07, 11.18], [-8.98, 1.04, 12.64], [-10.78, 2.07, 13.38], [-10.78, 0.0, 14.11], [-10.78, 2.07, 15.58], [-10.78, 0.0, 16.31], [-8.98, 1.04, 17.05], [-10.78, 0.0, 18.51], [-8.98, 1.04, 19.24], [-10.78, 2.07, 19.98], [-9.02, 1.09, 21.48], [-10.78, 2.11, 22.14], [-10.78, -0.1, 22.96], [-10.77, 2.09, 24.22], [-10.78, 0.06, 25.1], [-9.14, 1.21, 25.94], [-7.18, 2.07, 6.76], [-7.19, -0.01, 7.55], [-5.39, 1.04, 8.29], [-7.18, -0.0, 9.7], [-5.39, 1.03, 10.45], [-7.18, 2.07, 11.18], [-5.39, 1.04, 12.64], [-7.19, 2.07, 13.38], [-7.19, 0.0, 14.11], [-7.19, 2.07, 15.58], [-7.19, 0.0, 16.31], [-5.39, 1.04, 17.05], [-7.19, 0.0, 18.51], [-5.39, 1.04, 19.24], [-7.19, 2.07, 19.98], [-5.36, 1.05, 21.47], [-7.17, 2.04, 22.19], [-7.21, -0.03, 22.81], [-7.21, 1.93, 24.35], [-7.18, -0.03, 25.25], [-5.3, 1.13, 25.91], [-8.98, -1.04, 6.76], [-8.98, 3.1, 7.55], [-7.18, 4.15, 8.29], [-8.98, 3.11, 9.7], [-7.19, 4.15, 10.45], [-8.98, -1.04, 11.18], [-7.19, 4.15, 12.64], [-8.98, -1.04, 13.38], [-8.98, 3.11, 14.11], [-8.98, -1.04, 15.58], [-8.98, 3.11, 16.31], [-7.19, 4.15, 17.05], [-8.98, 3.11, 18.51], [-7.19, 4.15, 19.24], [-8.98, -1.04, 19.98], [-7.16, 4.11, 21.42], [-8.96, -1.01, 22.2], [-8.92, 3.2, 22.95], [-8.91, -0.93, 24.46], [-8.98, 3.09, 25.03], [-7.15, 3.99, 25.87], [-3.59, 2.07, 6.76], [-3.59, -0.01, 7.55], [-1.79, 1.04, 8.29], [-3.59, -0.0, 9.7], [-1.8, 1.03, 10.45], [-3.59, 2.07, 11.18], [-1.8, 1.04, 12.64], [-3.59, 2.07, 13.38], [-3.59, 0.0, 14.11], [-3.59, 2.07, 15.58], [-3.59, 0.0, 16.31], [-1.8, 1.04, 17.05], [-3.59, 0.0, 18.51], [-1.8, 1.04, 19.24], [-3.59, 2.07, 19.98], [-1.82, 1.0, 21.42], [-3.54, 2.08, 22.18], [-3.58, 0.0, 22.98], [-3.5, 2.16, 24.37], [-3.6, -0.02, 25.07], [-1.84, 0.87, 25.86], [-5.39, -1.04, 6.76], [-5.39, 3.1, 7.55], [-3.59, 4.15, 8.29], [-5.39, 3.11, 9.7], [-3.6, 4.15, 10.45], [-5.39, -1.04, 11.18], [-3.59, 4.15, 12.64], [-5.39, -1.04, 13.38], [-5.39, 3.11, 14.11], [-5.39, -1.04, 15.58], [-5.39, 3.11, 16.31], [-3.59, 4.15, 17.05], [-5.39, 3.11, 18.51], [-3.59, 4.15, 19.24], [-5.39, -1.04, 19.98], [-3.62, 4.16, 21.47], [-5.44, -1.03, 22.18], [-5.4, 3.11, 22.98], [-5.49, -0.96, 24.37], [-5.39, 3.09, 25.06], [-3.69, 4.24, 25.92], [-12.57, -1.04, 6.76], [-0.0, 6.21, 7.55], [-10.78, -2.08, 8.29], [-12.57, 3.11, 9.7], [-10.78, -2.08, 10.45], [-12.57, -1.04, 11.18], [-10.78, -2.07, 12.64], [0.0, 2.07, 13.38], [0.0, 0.0, 14.11], [0.0, 2.07, 15.58], [0.0, 0.0, 16.31], [-10.78, -2.07, 17.05], [0.0, 0.0, 18.51], [-10.78, -2.07, 19.24], [0.0, 2.07, 19.98], [-10.78, -2.11, 21.44], [-12.59, -1.01, 22.2], [-0.06, 0.09, 22.96], [-0.08, 2.19, 24.46], [0.0, 6.2, 25.04], [-10.78, -2.07, 25.84], [-1.79, 5.19, 6.76], [-1.8, 3.1, 7.55], [-12.57, 1.04, 8.29], [-1.8, 3.11, 9.7], [-0.0, 4.15, 10.45], [-1.8, 5.18, 11.18], [0.0, 4.15, 12.64], [-1.8, 5.19, 13.38], [-1.8, 3.11, 14.11], [-1.8, 5.19, 15.58], [-1.8, 3.11, 16.31], [0.0, 4.15, 17.05], [-1.8, 3.11, 18.51], [0.0, 4.15, 19.24], [-1.8, 5.19, 19.98], [-12.53, 1.09, 21.48], [-1.82, 5.16, 22.19], [-1.77, 3.08, 22.8], [-1.77, 5.03, 24.35], [-1.8, 3.08, 25.25], [-12.39, 1.22, 25.94], [-10.74, 2.9, 44.47], [-9.17, 1.35, 44.51], [-12.31, -1.76, 42.17], [-10.74, 2.91, 42.17], [-10.74, 2.91, 39.86], [-9.17, -1.76, 39.86], [-9.17, 1.35, 37.56], [-10.74, 2.91, 37.56], [-10.74, 2.91, 35.26], [-12.32, 1.35, 35.26], [-9.18, 1.35, 32.94], [-10.74, 2.91, 32.93], [-10.74, 2.9, 30.62], [-9.15, 1.3, 30.61], [-9.17, 1.35, 28.22], [-10.74, 2.86, 28.45], [-10.74, -0.21, 44.47], [-9.17, -1.76, 44.51], [-12.31, 1.35, 42.17], [-10.74, -0.2, 42.17], [-10.74, -0.2, 39.86], [-9.17, 1.35, 39.86], [-9.17, -1.76, 37.56], [-10.74, -0.2, 37.56], [-10.74, -0.2, 35.26], [-12.32, -1.76, 35.26], [-9.18, -1.76, 32.93], [-10.74, -0.21, 32.92], [-10.74, -0.21, 30.55], [-9.15, -1.73, 30.57], [-9.2, -1.82, 28.15], [-10.75, -0.23, 28.21], [-1.31, -0.21, 44.47], [-12.31, 1.35, 44.51], [-2.88, 1.35, 42.17], [-1.31, -0.2, 42.17], [-1.31, -0.2, 39.86], [-12.32, -1.76, 39.86], [-12.32, 1.35, 37.56], [-1.31, -0.2, 37.56], [-1.31, -0.2, 35.26], [-2.88, 4.46, 35.26], [-12.31, 1.35, 32.94], [-1.31, -0.21, 32.94], [-1.31, -0.21, 30.63], [-12.34, 1.31, 30.61], [-12.32, 1.35, 28.22], [-1.3, -0.24, 28.44], [-1.31, 2.9, 44.47], [-12.31, -1.76, 44.51], [-2.88, 4.47, 42.17], [-1.31, 2.91, 42.17], [-1.31, 2.91, 39.86], [-12.32, 1.35, 39.86], [-12.32, -1.76, 37.56], [-1.31, 2.91, 37.56], [-1.31, 2.91, 35.26], [-2.88, 1.35, 35.26], [-12.31, -1.76, 32.93], [-1.31, 2.9, 32.98], [-1.33, 2.9, 30.74], [-12.34, -1.73, 30.57], [-12.27, -1.82, 28.15], [-1.53, 2.98, 27.4], [-4.46, -0.21, 44.47], [-2.88, 4.46, 44.51], [-6.02, 1.35, 42.17], [-4.45, -0.2, 42.17], [-4.46, -0.2, 39.86], [-2.88, 1.35, 39.86], [-2.88, 4.46, 37.56], [-4.46, -0.2, 37.56], [-4.46, -0.2, 35.26], [-6.03, 4.46, 35.26], [-2.89, 4.46, 32.95], [-4.46, -0.21, 32.95], [-4.44, -0.21, 30.62], [-2.87, 4.43, 30.63], [-2.97, 4.49, 28.22], [-4.48, -0.22, 28.41], [-4.46, 2.9, 44.47], [-2.88, 1.35, 44.51], [-6.02, 4.47, 42.17], [-4.45, 2.91, 42.17], [-4.46, 2.91, 39.86], [-2.88, 4.46, 39.86], [-2.88, 1.35, 37.56], [-4.46, 2.91, 37.56], [-4.46, 2.91, 35.26], [-6.03, 1.35, 35.26], [-2.89, 1.35, 32.94], [-4.46, 2.9, 32.95], [-4.48, 2.9, 30.63], [-2.86, 1.37, 30.62], [-2.89, 1.3, 28.2], [-4.44, 2.89, 28.41], [-7.6, -0.21, 44.47], [-6.03, 4.46, 44.51], [-9.17, 1.35, 42.17], [-7.59, -0.2, 42.17], [-7.6, -0.2, 39.86], [-6.03, 1.35, 39.86], [-6.03, 4.46, 37.56], [-7.6, -0.2, 37.56], [-7.6, -0.2, 35.26], [-9.17, -1.76, 35.26], [-6.02, 4.46, 32.94], [-7.6, -0.21, 32.98], [-7.59, -0.21, 30.74], [-6.05, 4.48, 30.62], [-6.03, 4.41, 28.19], [-7.42, -0.13, 27.42], [-7.6, 2.9, 44.47], [-6.03, 1.35, 44.51], [-9.17, -1.76, 42.17], [-7.59, 2.91, 42.17], [-7.6, 2.91, 39.86], [-6.03, 4.46, 39.86], [-6.03, 1.35, 37.56], [-7.6, 2.91, 37.56], [-7.6, 2.91, 35.26], [-9.17, 1.35, 35.26], [-6.03, 1.35, 32.95], [-7.61, 2.91, 32.94], [-7.61, 2.9, 30.64], [-6.05, 1.32, 30.64], [-5.96, 1.38, 28.22], [-7.61, 2.87, 28.45]], "largest_force_eV_per_A": 0.062}, "run_times": ["structure search with the learned potential PET-MAD and D3 (275 atoms): 914 s on 16 vCPUs (AMD EPYC).", "r²SCAN+rVV10 potentials and edges of a bulk crystal in our DFT code, 2 runs (2 to 3 atoms): 3 to 4 s each on 16 vCPUs (AMD EPYC).", "HSE06 band edges of a bulk crystal in our DFT code, 2 runs (2 to 3 atoms): 6 to 7 s each on 16 vCPUs (AMD EPYC, Intel Xeon).", "r²SCAN+rVV10 relaxation of a slab in our DFT code, 3 runs (128 to 275 atoms): 125 to 2,317 s each on 16 vCPUs (AMD EPYC).", "r²SCAN+rVV10 single point of a slab in our DFT code, 3 runs (128 to 275 atoms): 74 to 294 s each on 16 vCPUs (AMD EPYC)."]}